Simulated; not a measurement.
{"formula": "Fr3Cu3Ta2S8", "space_group": "C2", "property": "Bader charges", "method": {"name": "r²SCAN+rVV10, with Bader's analysis of the density", "program": "our DFT code", "known_error": "In our tests on over 100 crystals, our DFT code's and VASP's mean charges of an element differed by 0.01 e in the median, and by about 0.3 e at most, in perchlorates, where our DFT code's match a calculation with all the electrons."}, "notes": ["Sites are numbered by element in the order of the structure's list, and are given only where an element's atoms differ by 0.05 e or more.", "A Bader charge is not an oxidation state: in a salt it's usually smaller, and in an alloy it also counts how the atoms share the space.", "Our own script averages the atoms' charges, and gives any maximum of the density on a bond between two like atoms of a non-metal or metalloid to those atoms.", "The values leave out spin–orbit coupling.", "The remaining notes are on the crystal's structure and ground state.", "Nearly all the compounds of Fr from which the hull is built are copies of like elements' compounds, so a missing competing phase is likelier than usual.", "r²SCAN+rVV10 puts Cu's and Ag's filled d levels too high, so such a compound's gap is typically 0.6 to 1.1 eV too narrow, and can close."], "values": {"mean_charges_e": {"Fr": 0.84, "Cu": 0.47, "Ta": 1.97, "S": -0.98}, "charges_of_unlike_sites_e": {"S1": -0.98, "S2": -0.96, "S3": -1.02, "S4": -0.96}, "mean_basin_volumes_Å3": {"Fr": 41.4, "Cu": 13.9, "Ta": 13.9, "S": 31.1}}, "structure": {"cell": {"a": 20.307, "b": 5.567, "c": 7.947, "beta": 99.66}, "sites": [["Fr", "2a", 0, 0, 0], ["Fr", "4c", 0.1692, 0.5259, 0.1988], ["Cu", "2b", 0, 0.2663, 0.5], ["Cu", "4c", 0.1252, 0.773, 0.678], ["Ta", "4c", 0.1294, 0.2734, 0.6837], ["S", "4c", 0.0412, 0.5088, 0.7354], ["S", "4c", 0.0908, 0.0363, 0.4493], ["S", "4c", 0.1641, 0.0224, 0.9072], ["S", "4c", 0.2131, 0.5231, 0.6416]], "relaxed_in": "r²SCAN+rVV10", "starting_structure": "a guess, made by putting other elements into another crystal's structure, with its cell estimated from like compounds, by learned potentials and a fit to DFT's volumes"}, "ground_state": {"method": "r²SCAN+rVV10", "program": "our DFT code", "energy_above_hull_meV_per_atom": 0, "magnetic_order": "none"}, "run_times": {"this_property": ["Our DFT code, r²SCAN+rVV10 single point with Bader charges (16 atoms, 100 k-points): 74 s on 16 vCPUs (Intel Xeon)."]}}